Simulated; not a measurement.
{"formula": "NbPd5Cu2", "space_group": "I4/mmm", "property": "orbital make-up of the electronic states", "method": {"name": "r²SCAN, with Löwdin's projections of the states", "program": "our DFT code", "known_error": "In our tests on 61 crystals, our DFT code and VASP agreed within 0.05 eV on a centre and 1 point on a share nine times in ten, but another choice of orbitals often changes a share by 10 to 60% of itself, and typically moves a centre by 0.1 eV, or by 0.3 for an early metal's d and 0.7 for a metal's p."}, "notes": ["Our DFT code projects the states on free atoms' orbitals, made orthogonal by Löwdin's method, and our own script averages over energy, so counts and shares are approximate.", "A shell's centre is the mean energy of the middle 80% of its filled states, over all its element's atoms, and its marks are the means around their 10% and 90% points. Its count includes its share of the bonds, so a formally empty shell has one too.", "Energies are from the Fermi level, and states are counted down to −12 eV, or −17 for Nb 4d. A shell may have gaps between its marks, so its centre is a mean and needn't be a level. Weight in a distant band can pull a mark far out, and the centre too.", "Densities of states are of both spins, and are converged to about 5%, except beside narrow peaks and in dips. Those at the Fermi level are averaged over about 0.1 eV, so beside a steep edge they take in its tail.", "The rest of the states lies in shells that aren't named, such as most elements' outer s, or in no orbital, as between the atoms. Most metals' empty p shells aren't projected on, so their neighbours' counts and shares take in part of that weight."], "values": {"filled_shells": {"Nb 4d": {"electrons_per_atom": 3.9, "centre_eV": -3.38, "lower_mark_eV": -5.6, "upper_mark_eV": -0.6}, "Pd 4d": {"electrons_per_atom": 9.3, "centre_eV": -3.41, "lower_mark_eV": -5.3, "upper_mark_eV": -1.3}, "Cu 3d": {"electrons_per_atom": 9.8, "centre_eV": -2.32, "lower_mark_eV": -4.1, "upper_mark_eV": -1.2}}, "states_at_the_fermi_level_per_eV_per_atom": 0.28, "mean_states_per_eV_per_atom_in_ranges_from_the_fermi_level": {"−1.5 to 0 eV": 0.92, "−0.3 to 0 eV": 0.4, "0 to 0.3 eV": 0.51, "0 to 1.5 eV": 0.66}, "shares_at_the_fermi_level_percent": {"Pd 4d": 31, "Nb 4d": 26, "Cu 3d": 11, "the rest": 32}, "states_at_the_fermi_level_per_eV_per_atom_of_its_element": {"Nb 4d": 0.59, "Pd 4d": 0.14, "Cu 3d": 0.13}}, "structure": {"cell": {"a": 3.967, "c": 14.507}, "sites": [["Nb", "2a", 0, 0, 0], ["Pd", "2b", 0, 0, 0.5], ["Pd", "8g", 0, 0.5, 0.1309], ["Cu", "4e", 0, 0, 0.2523]], "relaxed_in": "r²SCAN", "starting_structure": "a guess, made by putting other elements into another crystal's structure, and relaxing or resizing it with learned potentials"}, "ground_state": {"method": "r²SCAN", "program": "our DFT code", "energy_above_hull_meV_per_atom": 0, "magnetic_order": "none"}, "notes_on_the_results": {"notes": ["Within 1.5 eV of the Fermi level the density of states, per eV and atom and averaged over about 0.1 eV, is highest (1.81) at the lower end of that range. Within 1.5 eV of the Fermi level it is lowest (0.18) at −0.45 eV."]}, "run_times": {"this_property": ["Our DFT code, r²SCAN single point with density of states (8 atoms, 9×9×9 k-mesh, 17×17×17 k-mesh for the density of states): 20 s on 16 vCPUs (AMD EPYC)."]}}